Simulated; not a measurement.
{"material": "amorphous Si₆₃Ta₂₆Al₁₁ oxynitride with 39% N", "family": "silicate, aluminate and oxynitride glasses", "design": {"Al": 11, "Mg": 0, "Sr": 0, "La": 0, "Y": 0, "Sc": 0, "Ta": 26, "Ti": 0, "nitrogen": 39}, "nominal_atomic_percent": {"Si": 23.02, "Ta": 9.5, "Al": 4.02, "O": 38.71, "N": 24.75}, "method": "One small cell of this glass, which a learned potential quenched from the melt. r²SCAN in the DFT code relaxed the atoms without spin, in a cell whose volume the potential had set, and HSE06 was run on the result. A gap lies between a cell's highest filled and lowest empty levels at Γ, so tail and defect states count. The formation energy is from the elements' crystals and O₂ and N₂ molecules, with no correction. The quench is many orders of magnitude faster than any real melt's, and the glass has no hydrogen or pores, so a deposited film may be denser or lighter. This composition may crystallise, unmix or lose nitrogen when it is really melted.", "check_against_measurements": "None of these values has been checked against measurements.", "atoms_in_the_cell": {"Al": 3, "N": 20, "O": 30, "Si": 19, "Ta": 7}, "shows_crystalline_order": false, "formation_energy_ev_per_atom": -2.059, "r2scan_gap_ev": 1.788, "hse06_gap_ev": 2.66, "relaxation": {"converged": true, "steps": 9, "energy_change_ev": -0.298, "largest_force_left_ev_per_angstrom": 0.025}, "structure_from_the_learned_potential": {"cubic_cell_side_angstrom": 10.219, "positions_angstrom": {"Al": [[8.541, 4.276, 1.206], [3.414, 1.157, 6.391], [1.502, 1.516, 2.285]], "N": [[8.035, 7.617, 2.805], [9.271, 4.381, 2.913], [5.584, 5.221, 8.219], [0.817, 4.364, 7.037], [2.796, 2.782, 5.606], [6.638, 2.094, 9.189], [2.65, 6.231, 9.398], [6.61, 4.053, 1.124], [3.09, 5.882, 2.222], [4.568, 1.122, 4.875], [1.782, 7.666, 6.76], [8.975, 2.095, 7.612], [8.997, 5.923, 0.58], [5.167, 9.402, 2.577], [4.433, 3.49, 3.109], [1.783, 3.34, 2.028], [0.279, 2.053, 3.595], [2.456, 7.997, 4.074], [8.358, 0.402, 2.292], [1.495, 4.956, 4.271]], "O": [[6.57, 9.356, 0.129], [9.896, 9.815, 6.649], [9.818, 7.31, 4.963], [7.601, 6.977, 8.78], [5.34, 6.904, 10.217], [7.487, 8.118, 5.592], [9.348, 8.6, 0.832], [3.21, 8.798, 0.713], [5.091, 8.851, 5.489], [8.868, 3.749, 5.617], [7.012, 3.31, 3.774], [2.965, 0.497, 2.55], [0.07, 9.703, 3.882], [7.151, 10.146, 7.18], [9.028, 3.021, 0.109], [2.414, 10.115, 5.643], [5.215, 3.81, 5.72], [8.678, 4.677, 8.237], [0.711, 0.572, 1.079], [8.784, 0.503, 9.74], [4.537, 0.816, 0.308], [5.666, 8.126, 7.819], [7.609, 5.738, 4.63], [3.179, 5.187, 6.639], [8.363, 0.957, 5.054], [3.997, 3.948, 0.536], [10.147, 6.817, 8.533], [0.589, 6.892, 2.401], [4.251, 3.138, 8.155], [4.367, 0.479, 7.772]], "Si": [[6.02, 6.792, 8.722], [8.411, 2.018, 9.253], [1.887, 6.504, 3.375], [9.439, 3.721, 7.13], [8.274, 7.214, 4.49], [6.356, 8.809, 6.475], [1.983, 4.24, 5.782], [8.871, 6.067, 9.124], [8.679, 0.666, 6.638], [8.249, 4.298, 4.254], [4.299, 2.782, 4.729], [3.232, 4.153, 1.992], [9.459, 0.025, 0.922], [9.374, 7.168, 1.678], [9.361, 0.815, 3.747], [4.56, 4.371, 7.102], [6.007, 3.616, 2.582], [0.604, 3.723, 3.24], [3.991, 10.028, 1.464]], "Ta": [[5.724, 0.381, 9.042], [0.895, 8.735, 5.474], [1.552, 6.185, 7.823], [3.537, 6.935, 0.593], [3.841, 9.543, 4.268], [7.043, 9.167, 1.96], [5.491, 3.708, 9.606]]}}, "structure_relaxed_by_dft": {"cubic_cell_side_angstrom": 10.219, "positions_angstrom": {"Al": [[8.545, 4.228, 1.219], [3.377, 1.167, 6.386], [1.51, 1.495, 2.271]], "N": [[8.063, 7.65, 2.804], [9.266, 4.338, 2.919], [5.571, 5.256, 8.212], [0.798, 4.389, 7.044], [2.777, 2.794, 5.624], [6.638, 2.089, 9.18], [2.757, 6.331, 9.388], [6.619, 4.0, 1.115], [3.077, 5.885, 2.205], [4.555, 1.136, 4.859], [1.791, 7.69, 6.822], [8.98, 2.087, 7.604], [8.908, 5.899, 0.59], [5.221, 9.421, 2.595], [4.413, 3.485, 3.101], [1.774, 3.318, 1.992], [0.308, 2.019, 3.592], [2.42, 7.989, 4.075], [8.373, 0.374, 2.271], [1.504, 4.933, 4.252]], "O": [[6.596, 9.375, 0.115], [9.859, 9.78, 6.636], [9.79, 7.27, 5.018], [7.64, 6.981, 8.691], [5.456, 6.889, 0.037], [7.454, 8.135, 5.562], [9.356, 8.561, 0.797], [3.257, 8.796, 0.735], [5.052, 8.816, 5.507], [8.851, 3.776, 5.622], [6.979, 3.337, 3.795], [2.999, 0.5, 2.551], [0.037, 9.669, 3.92], [7.126, 10.162, 7.163], [9.047, 2.978, 0.12], [2.383, 10.119, 5.629], [5.197, 3.82, 5.727], [8.641, 4.648, 8.259], [0.719, 0.543, 1.067], [8.809, 0.473, 9.705], [4.54, 0.802, 0.303], [5.665, 8.157, 7.835], [7.579, 5.753, 4.603], [3.164, 5.215, 6.635], [8.36, 0.986, 5.039], [4.007, 4.034, 0.536], [10.197, 6.74, 8.621], [0.565, 6.853, 2.388], [4.249, 3.193, 8.177], [4.365, 0.549, 7.772]], "Si": [[6.058, 6.824, 8.726], [8.444, 1.99, 9.251], [1.876, 6.497, 3.359], [9.432, 3.736, 7.13], [8.266, 7.221, 4.484], [6.344, 8.822, 6.47], [1.948, 4.252, 5.79], [8.869, 6.034, 9.134], [8.678, 0.66, 6.608], [8.236, 4.313, 4.254], [4.271, 2.804, 4.744], [3.199, 4.171, 1.991], [9.479, 10.197, 0.89], [9.358, 7.146, 1.671], [9.374, 0.785, 3.746], [4.541, 4.405, 7.091], [5.994, 3.625, 2.588], [0.609, 3.688, 3.23], [4.023, 10.022, 1.482]], "Ta": [[5.726, 0.407, 9.034], [0.883, 8.678, 5.471], [1.598, 6.212, 7.861], [3.621, 6.95, 0.613], [3.821, 9.583, 4.308], [7.047, 9.162, 1.947], [5.464, 3.765, 9.599]]}}, "run_times": ["a learned potential's quench at 7 K/ps in LAMMPS, 4 melts to a run, 4 runs (397 to 402 atoms): 3,692 to 4,019 s each on 4 vCPUs (AMD EPYC).", "a learned potential's quench of 6 small cells in LAMMPS (82 atoms): 225 s on 4 vCPUs (AMD EPYC).", "r²SCAN relaxation, 6 runs (77 to 82 atoms): 32 to 87 s each on 16 vCPUs (Intel Xeon).", "r²SCAN single point, 6 runs (77 to 82 atoms): 9 to 14 s each on 16 vCPUs (Intel Xeon).", "HSE06 single point, 6 runs (77 to 82 atoms): 16 to 30 s each on 16 vCPUs (AMD EPYC, Intel Xeon)."]}